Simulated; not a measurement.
{"material": "P6₃/mmc CrSb(10-10) on P-4m2 Si₃Ge(210) [diamond structure (310)]", "family": "metals on semiconductors and insulators", "design": {"substrate": "Si3Ge", "film": "CrSb", "fit": 1}, "method": "One abrupt interface between two stoichiometric slabs in vacuum, at 0 K, with the film strained to the substrate. Indices are on the axes of each space group's standard setting. Each crystal was relaxed beforehand in r²SCAN+rVV10 in VASP. The learned potential PET-MAD ranked its faces and endings, and with D3 chose the arrangement, and but for magnetic metals and some other magnets set the film's thinning and inner displacements and each slab's far face, which DFT holds as they are. r²SCAN+rVV10 in our DFT code (PAW, 480 eV, dipole correction) relaxed up to 6 Å on each side of the interface, and the same atoms of each slab alone, for up to three pairs of endings. The values are those of the pair with the highest work of separation less the cost of its two cuts, which is the potential's less what the bare slabs gain in DFT. Band edges are those of the unstrained bulk crystals in HSE06, plus any spin–orbit shift from r²SCAN in VASP, lined up by the atoms' potentials in each slab's middle, and followed to the interface along any field there.", "check_against_measurements": {"summary": "The barriers were compared with published measurements on 249 pairs, whatever face was measured and with a pair's two barriers related by its measured gap, and were 0.45 eV off for electrons and 0.53 for holes (root mean square), with the largest misses on wide gaps. Their differences between two substrates under one metal beat predicting none, though for electrons only narrowly without the gaps of over 5 eV, but those between two metals on one substrate didn't: they were 0.44 eV off against 0.38, though 70% of those measured at 0.2 eV or more had the right sign. The works were compared with those of 62 pairs, mostly from liquid drops on ceramics or glass and then raised by 28% (the median by which the solid metals' calculated surface energies exceed their liquids' measured surface tensions), and were 0.76 J/m² too high on average, most of all on nitrides, SiC and diamond, and their differences were worse than predicting none (1.04 against 0.54 J/m²). The dipole is unchecked. Where two metals' barriers were calculated to differ by 0.65 eV or more, the measured difference was typically a third of that, so a ranking of metals is the calculation's, and may not hold in real contacts. The 25 electron barriers that were calculated at 0.6 eV or less, with 1.5 eV or more for holes, were 0.5 eV too low on average. About a fifth of the library was added after this comparison: most of its magnets, ordered alloys and semimetals, every crystal of over 24 atoms, and those with Pr, Nd or a noble gas. Eleven electron barriers with those metals, seven of them Cr's, were then 0.77 eV off, or 0.43 without Cr on BN, which was 2.2 eV too low. Three more were stopped unfinished.", "properties": {"electron barrier": {"bar": "missed, with an error in a change of substrate of 0.63 eV, against a bar of 0.40 and 1.31 for predicting no change", "least_change_taken_as_resolved": "0.65 eV"}, "hole barrier": {"bar": "missed, with an error in a change of substrate of 0.80 eV, against a bar of 0.40 and 1.71 for predicting no change", "least_change_taken_as_resolved": "0.8 eV"}}, "failed": {"a barrier's change between two metals on one substrate": "an error of 0.44 eV, against a bar of 0.40 and 0.38 for predicting no change", "work of separation": "an error in a change of 1.04 J/m², against a bar of 0.45 and 0.54 for predicting no change"}}, "known_limit": "Against measurements of liquid metals on crystals with a gap, this method's works of separation did worse than predicting no change. They are those of ideal, clean faces, and can be many times the measured ones, above all on diamond, SiC and nitrides.", "warnings": ["r²SCAN often makes a magnetic metal's moments too large, as it may CrSb's.", "Under this face, Si₃Ge's ordered cell has planes with unlike shares of Si and Ge, where a random alloy's are alike. So its bare levels and the values belong to this ordering and ending, and needn't be the alloy's.", "Si₃Ge is a small ordered cell, which stands for a crystal whose mixed atoms are usually disordered. Its gap and band edges may differ from a random one's by a few tenths of an eV.", "Nothing tests how far the two crystals would react in time, or whether this interface could be grown. Other faces, endings or oxygen contents can give very different values."], "caution": "Some of these results are doubtful; see the notes after them.", "substrate": {"formula": "Si3Ge", "space_group": "P-4m2", "lattice_lengths_A": [3.868, 3.868, 5.496], "face": "(210)", "cells_in_the_ending": 1, "outer_planes_before_relaxing": "Si, SiGe at 0.9 Å, Si₂ at 1.7 Å, SiGe at 2.6 Å (the cut goes through a plane of Si₂, and leaves it partly filled, with Si)", "on_the_relaxed_bare_face": "each element's outermost atom lies at a depth of 0.0 Å for Ge and 0.2 Å for Si", "hse06_gap_eV": 0.82, "r2scan_rvv10_gap_without_spin_orbit_coupling_eV": 0.47, "spin_orbit_coupling_included": true, "bare_ionisation_energy_eV": 5.24, "bare_electron_affinity_eV": 4.42}, "film": {"formula": "CrSb", "space_group": "P6_3/mmc", "lattice_lengths_A": [4.161, 4.161, 5.501], "face": "(10-10)", "cells_in_the_ending": 1, "outer_planes_before_relaxing": "Sb, Cr₂ at 1.2 Å, Sb at 2.4 Å", "on_the_relaxed_bare_face": "each element's outermost atom lies at a depth of 0.0 Å for Sb and 1.1 Å for Cr", "space_group_note": "The group is that without the spins. The cell was relaxed in a magnetic order of lower symmetry.", "note": "The lattice lengths are the unstrained crystal's, and the bare levels the strained film's.", "bare_work_function_eV": 4.92}, "fit": "2 cells of CrSb(10-10) on 1 of Si₃Ge(210), with [0001] along [001], in 47.5 Å² and 90 atoms; the film is strained by +3.9% and −0.1% in the plane and −2.1% along its normal", "values": {"electron_barrier_eV": 0.5, "hole_barrier_eV": 0.33, "work_of_separation_J_per_m2": 1.84, "shortest_distance_across_A": 2.55, "interface_dipole_eV": 0.01}, "standard_errors": {}, "definitions": {"electron_barrier_eV": "The substrate's conduction edge less the Fermi level.", "hole_barrier_eV": "The Fermi level less the substrate's valence edge.", "work_of_separation_J_per_m2": "The energy to part the interface into two relaxed slabs, with the film still strained.", "shortest_distance_across_A": "The shortest distance between an atom of the substrate and one of the film.", "interface_dipole_eV": "How far joining raises the film's levels against the substrate's, from where a common vacuum level puts them."}, "search": ["the learned potential PET-MAD, with D3's dispersion, relaxed 32 placings, and has a work of separation of 2.25 J/m² for this one", "Si₃Ge ends, before relaxing and in one cell of its face, in Si, SiGe at 0.9 Å, Si₂ at 1.7 Å, SiGe at 2.6 Å (the cut goes through a plane of Si₂, and leaves it partly filled, with Si)", "CrSb ends, before relaxing and in one cell of its face, in Sb, Cr₂ at 1.2 Å, Sb at 2.4 Å", "Si₃Ge's indices are on its ordered cell's axes, and its (210) is the (310) face of its parent diamond structure", "the far face of Si₃Ge, away from the interface, is capped with hydrogen, which the count of atoms includes", "the potential has no spin, and was given V in place of Cr", "in the search, magnetic CrSb kept its bulk's structure throughout"], "other_endings": [], "bonding": "shortest distance across 2.55 Å (Cr–Si, the film's atom first); contacts within 1.17 times their covalent radii and 0.7 Å of both atoms' shortest: Cr–Si 4.2 per nm² at 2.55–2.60 Å, Cr–Ge 4.2 per nm² at 2.66–2.87 Å, Sb–Si 8.4 per nm² at 2.71–2.89 Å", "magnetism": ["bulk CrSb is antiferromagnetic, with 3.4 µB on Cr, which came lowest from 6 collinear starts in VASP's r²SCAN before it was relaxed, by 107 meV for each magnetic atom; longer and non-collinear orders weren't tried, and the real crystal's may differ", "in our DFT code's spheres, which differ from VASP's, its magnetic atoms nearest the interface have 3.0 to 3.4 µB on Cr, against 3.4 µB on Cr at the bare face; inside the slab they have 3.2 µB on Cr", "CrSb's cells are counted as magnetic ones, and its slab's moments needn't cancel", "with spins started as in the bulk, the joined cell has 0.5 µB, and its parts 0.0"], "moments_of_the_structures_atoms_bohr_magnetons": [-0.0, -0.0, -0.0, -0.0, -0.0, -0.0, -0.0, -0.0, -0.0, -0.0, -0.0, -0.0, -0.0, 0.0, -0.0, -0.0, -0.0, -0.0, 0.0, -0.0, -0.0, 0.0, -0.0, -0.0, -0.0, 0.0, 0.0, -0.0, -0.0, -0.0, 0.0, 0.0, -0.0, 0.0, -0.0, -0.0, 0.0, 0.0, 0.0, 0.0, -0.0, 0.0, 0.0, 0.0, -0.0, 0.0, -0.01, 0.01, 0.01, 0.03, 0.05, -0.02, -0.0, -0.0, -0.0, -0.0, 0.0, -0.0, 0.0, 3.46, -3.43, 0.0, 0.0, 3.23, -3.22, -0.01, -0.0, 3.28, -3.16, 0.01, 0.02, 3.41, -3.16, -0.01, 0.01, 3.44, -3.44, -0.0, -0.0, 3.23, -3.22, -0.0, 0.0, 3.23, -3.22, -0.01, -0.01, 3.03, -3.16, -0.0], "structure": {"cell_A": [[5.496, 0.0, 0.0], [0.0, 8.649, 0.0], [0.0, 0.0, 50.4]], "symbols": "Si Ge Si Si Si Ge Si Si Si Ge Si Si Si Ge Si Si Si Ge Si Si Si Ge Si Si Si Ge Si Si Si Ge Si Si Si Ge Si Si Si Ge Si Si Si Ge Si Si Si Ge Si Si Si Ge Si Si H H H H H H Sb Cr Cr Sb Sb Cr Cr Sb Sb Cr Cr Sb Sb Cr Cr Sb Sb Cr Cr Sb Sb Cr Cr Sb Sb Cr Cr Sb Sb Cr Cr Sb", "substrate_atoms": 58, "positions_from_the_learned_potential_A": [[2.99, 4.6, 7.81], [0.11, 1.83, 8.66], [1.39, 6.06, 8.71], [2.69, 7.75, 9.63], [4.09, 3.45, 9.54], [5.5, 5.16, 10.42], [1.4, 0.88, 10.43], [2.75, 2.6, 11.28], [4.1, 6.9, 11.3], [5.49, 0.0, 12.15], [1.41, 4.33, 12.15], [2.75, 6.05, 13.03], [4.08, 1.73, 13.01], [0.0, 3.46, 13.88], [1.4, 7.78, 13.88], [2.75, 0.86, 14.75], [4.09, 5.19, 14.75], [0.0, 6.92, 15.61], [1.4, 2.59, 15.61], [2.75, 4.32, 16.48], [4.09, 0.0, 16.48], [0.0, 1.73, 17.34], [1.4, 6.05, 17.34], [2.75, 7.78, 18.21], [4.09, 3.46, 18.21], [0.0, 5.19, 19.07], [1.4, 0.86, 19.07], [2.75, 2.59, 19.94], [4.09, 6.92, 19.94], [0.0, 0.0, 20.8], [1.4, 4.32, 20.8], [2.75, 6.05, 21.67], [4.09, 1.73, 21.67], [0.0, 3.46, 22.53], [1.4, 7.78, 22.53], [2.75, 0.86, 23.4], [4.09, 5.19, 23.4], [0.0, 6.92, 24.26], [1.4, 2.59, 24.26], [2.74, 4.33, 25.12], [4.06, 8.63, 25.13], [5.46, 1.72, 25.95], [1.42, 6.07, 26.01], [2.77, 7.78, 26.91], [4.15, 3.51, 26.83], [5.45, 5.33, 27.76], [1.34, 0.81, 27.65], [2.63, 2.61, 28.32], [4.15, 7.11, 28.73], [0.24, 0.14, 29.73], [1.3, 4.23, 29.33], [5.38, 2.64, 30.23], [4.03, 5.46, 7.17], [2.48, 3.71, 6.74], [4.93, 0.76, 7.82], [1.05, 2.55, 7.71], [0.54, 6.64, 7.63], [3.54, 8.23, 8.51], [0.08, 8.16, 43.66], [4.2, 1.67, 42.48], [1.46, 1.67, 42.48], [2.83, 3.83, 41.31], [0.08, 1.67, 40.13], [4.2, 3.83, 38.96], [1.46, 3.83, 38.96], [2.83, 1.67, 37.78], [0.08, 8.16, 36.6], [4.2, 1.67, 35.43], [1.46, 1.67, 35.43], [2.83, 3.83, 34.25], [0.08, 1.67, 33.08], [4.2, 8.16, 31.9], [1.46, 8.16, 31.9], [2.83, 1.67, 30.73], [0.08, 3.83, 43.66], [4.2, 6.0, 42.48], [1.46, 6.0, 42.48], [2.83, 8.16, 41.31], [0.08, 6.0, 40.13], [4.2, 8.16, 38.96], [1.46, 8.16, 38.96], [2.83, 6.0, 37.78], [0.08, 3.83, 36.6], [4.2, 6.0, 35.43], [1.46, 6.0, 35.43], [2.83, 8.16, 34.25], [0.08, 6.0, 33.08], [4.2, 3.83, 31.9], [1.46, 3.83, 31.9], [2.83, 6.0, 30.73]], "relaxed_positions_A": [[2.99, 4.6, 7.81], [0.11, 1.83, 8.66], [1.39, 6.06, 8.71], [2.69, 7.75, 9.63], [4.09, 3.45, 9.54], [5.5, 5.16, 10.42], [1.4, 0.88, 10.43], [2.75, 2.6, 11.28], [4.1, 6.9, 11.3], [5.49, 0.0, 12.15], [1.41, 4.33, 12.15], [2.75, 6.05, 13.03], [4.08, 1.73, 13.01], [0.0, 3.46, 13.88], [1.4, 7.78, 13.88], [2.75, 0.86, 14.75], [4.09, 5.19, 14.75], [0.0, 6.92, 15.61], [1.4, 2.59, 15.61], [2.75, 4.32, 16.48], [4.09, 0.0, 16.48], [0.0, 1.73, 17.34], [1.4, 6.05, 17.34], [2.75, 7.78, 18.21], [4.09, 3.46, 18.21], [0.0, 5.19, 19.07], [1.4, 0.86, 19.07], [2.75, 2.59, 19.94], [4.09, 6.92, 19.94], [0.0, 0.0, 20.8], [1.4, 4.32, 20.8], [2.75, 6.05, 21.67], [4.09, 1.73, 21.67], [0.0, 3.46, 22.53], [1.4, 7.78, 22.53], [2.75, 0.86, 23.4], [4.09, 5.19, 23.4], [0.0, 6.92, 24.26], [1.4, 2.59, 24.26], [2.73, 4.33, 25.09], [4.1, 8.65, 25.15], [5.53, 1.72, 26.02], [1.41, 6.05, 26.0], [2.76, 7.75, 26.89], [4.11, 3.51, 26.77], [5.46, 5.26, 27.74], [1.43, 0.81, 27.76], [2.83, 2.58, 28.49], [4.1, 7.0, 28.7], [0.09, 0.1, 29.72], [1.16, 3.99, 29.35], [4.84, 2.52, 29.97], [4.03, 5.46, 7.17], [2.48, 3.71, 6.74], [4.93, 0.76, 7.82], [1.05, 2.55, 7.71], [0.54, 6.64, 7.63], [3.54, 8.23, 8.51], [-0.14, 8.02, 43.84], [3.98, 1.53, 42.66], [1.23, 1.53, 42.66], [2.61, 3.69, 41.49], [-0.14, 1.53, 40.31], [3.98, 3.69, 39.14], [1.23, 3.69, 39.14], [2.61, 1.53, 37.96], [-0.14, 8.02, 36.78], [3.99, 1.53, 35.59], [1.23, 1.53, 35.62], [2.57, 3.7, 34.43], [-0.05, 1.53, 33.23], [4.06, 8.06, 32.06], [1.25, 7.96, 31.97], [2.57, 1.53, 31.17], [-0.14, 3.69, 43.84], [3.98, 5.86, 42.66], [1.23, 5.86, 42.66], [2.61, 8.02, 41.49], [-0.14, 5.86, 40.31], [3.98, 8.02, 39.14], [1.23, 8.02, 39.14], [2.61, 5.86, 37.96], [-0.14, 3.69, 36.78], [4.0, 5.86, 35.57], [1.22, 5.85, 35.58], [2.6, 8.01, 34.44], [-0.14, 5.85, 33.15], [4.01, 3.66, 32.1], [1.18, 3.73, 31.93], [2.74, 5.87, 30.76]], "largest_force_eV_per_A": 0.051}, "notes_on_the_results": {"warnings": ["Si₃Ge's bare levels, and so the dipole, are those of its partly filled plane, and may be far from a real surface's. So may the line-up, where the crystals hardly bond.", "Alone, the slab of Si₃Ge has rearranged, moving an atom of Si by 1.2 Å. Its bare levels are that slab's, and the work is measured against it."]}, "run_times": ["structure search with the learned potential PET-MAD and D3 (90 atoms): 219 s on 16 vCPUs (AMD EPYC).", "r²SCAN+rVV10 potentials and edges of a bulk crystal in our DFT code (4 atoms): 4 s on 16 vCPUs (AMD EPYC).", "HSE06 band edges of a bulk crystal in our DFT code (4 atoms): 7 s on 16 vCPUs (AMD EPYC).", "r²SCAN+rVV10 relaxation of a slab in our DFT code, 4 runs (32 to 90 atoms): 76 to 1,275 s each on 16 vCPUs (AMD EPYC, Intel Xeon).", "r²SCAN+rVV10 single point of a slab in our DFT code, 3 runs (32 to 90 atoms): 34 to 426 s each on 16 vCPUs (AMD EPYC)."]}